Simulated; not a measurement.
{"subject": "Diffusion of Sb along the (10-11)[1-210] symmetric tilt boundary of Ru (hcp)", "series": ["Solutes and the host's own atoms diffusing along the (10-11)[1-210] symmetric tilt boundary of Ru (hcp), in which the moving element changes", "Diffusion of Sb along grain boundaries of Ru (hcp), in which the boundary changes", "Diffusion of Sb along the (10-11)[1-210] symmetric tilt boundary of metals, in which the host changes"], "method": "Plane-wave PAW r²SCAN, at a cutoff of 450 eV, with no spin–orbit coupling, zero-point energy, tunnelling or entropy. The periodic cell has 140 sites and one defect, 8.3 Å from its images. Its size is fixed, as are the atoms at its second boundary, 14.4 Å away. The perfect crystal's cell has 96 sites, and meshes that are about as dense. A learned potential proposed the defect's forms and the hops between them, some of several atoms at once, within about 4.5 Å of the boundary. An optimiser of ours then relaxed on r²SCAN's forces the forms that might be lowest, and the forms and saddles of the lowest routes, aiming at 0.03 eV/Å, on 6 k-points and with a Gaussian smearing of 0.25 eV. Those runs had no spin. It passed by those of the host's hops that the potential, corrected by the case's DFT results, put about 0.3 eV or more under their route's top. Hops in which atoms pass from site to site in a ring round the cell were left out. Each relaxed hop was traced from end to end, in steps that move no atom by more than about 1 Å, so a short one may have no points but its ends and its top. No frequencies were calculated. Each energy is a single point on 29 k-points, with a search for lower electronic states, extrapolated from a smearing of 0.15 eV. There the program solves a few k-points and interpolates to the rest, and the search's trials take a coarser mesh. The other methods are such single points on r²SCAN's deciding structures, on 29 k-points, scaled to their own volume of Ru: PBEsol (360 eV, lengths × 0.9954) and RPBE (360 eV, lengths × 1.0116). Lengths, charges and moments are r²SCAN's. A route is a chain of hops that carries Sb on without end, at least partly along the named direction, and its migration barrier is its highest point over that defect's lowest form. A guest and its vacancy or extra atom travel together, within about half the cell's width, so routes on which they part are left out. Each activation energy counts from the lowest state in its own cell, so where the boundary binds the mover it can have a higher one than the crystal and still carry more. An activation energy adds the cost of forming that defect from the lowest state of Sb in the same cell, with the host's atoms taken from or given to the perfect crystal.", "known_errors": "In random cases without a gap, a second search, twice as hard and on another potential, changed the easiest direction's value by 0.03 eV on average (2% of the mean value), and by over 0.1 eV in 4 of 32, and the other direction's by 0.02 eV on average (1% of the mean value), and by over 0.1 eV in 3 of 32. In tests, mostly of metals' grain boundaries, a new search in a cell of about twice the area changed the easiest direction's value by 0.15 eV on average (8% of the mean value), and by over 0.1 eV in 7 of 12, and the other direction's by 0.13 eV on average (6% of the mean value), and by over 0.1 eV in 3 of 11. One ordered boundary or interface at 0 K isn't a real one, which is more disordered and has many routes.", "lab_check": "This sort missed its lab check, of activation energies in metals. Differences between guests in one metal were off by 0.41 eV, or 148% of their measured size. Differences between metals' self-diffusion were off by 0.50 eV, or 54% of their measured size. Most guests' measurements are of the triple product, which includes segregation, and were compared with the route's top over the guest in the perfect crystal. The median of three of our higher-energy boundaries stood for a polycrystal. Each was taken in its easiest direction, though a real polycrystal needs the harder ones too.", "clean_boundary": {"method": "r²SCAN", "crystal": "hcp", "disorientation_deg": 57.59, "energy_J_m2": 0.591, "excess_volume_A": 0.06, "work_of_separation_J_m2": 5.73, "roomiest_hole_radius_A": 1.89, "roomiest_hole_radius_in_the_bulk_A": 1.89, "repeat_in_coincidence_cells": 1, "found_by": "A search of 1,969 trials on interatomic potentials, ranked by the learned PET-MAD, varied the grains' slide, the boundary's number of atoms and its repeat, at the crystal's composition. r²SCAN relaxed the lowest candidates, and this is the lowest of those that ended soundly, or the simplest that ties with it."}, "in_the_perfect_crystal": [{"defect": "Sb on a site", "searched": {"PET-MAD": {"starts": 5, "forms": 1}, "r²SCAN": {"forms": 1}}, "forms": [{"form": "A", "Sb": {"neighbours_A": {"Ru": [2.71, 2.71, 2.71, 2.71, 2.71, 2.71, 2.76, 2.76, 2.76, 2.76, 2.77, 2.77]}, "next_atom_beyond_those_A": 3.78, "Voronoi_volume_A3": 14.5, "from_the_nearest_Ru_site_A": 0.0, "Bader_charge_e": 0.44}, "over_the_lowest_form_eV": {"r²SCAN": 0.0}}], "lowest_form_over_the_lowest_state_of_Sb_here_eV": {"r²SCAN": 0.0, "PBEsol": 0.0, "RPBE": 0.0}}, {"defect": "Sb in place of Ru, with one Ru vacancy", "searched": {"PET-MAD": {"starts": 40, "forms": 9, "paths": 30}, "r²SCAN": {"forms": 3, "paths": 3, "further_tops_looked_at": 2}}, "forms": [{"form": "A", "Sb": {"neighbours_A": {"Ru": [2.65, 2.65, 2.68, 2.69, 2.76, 2.76, 2.77, 2.81, 2.81, 2.83, 2.84]}, "next_atom_beyond_those_A": 3.68, "Voronoi_volume_A3": 16.0, "from_the_nearest_Ru_site_A": 0.16, "Bader_charge_e": 0.4}, "emptiest_Ru_site_before_it_was_emptied": {"neighbours_A": {"Ru": [2.64, 2.64, 2.64, 2.64, 2.64, 2.64, 2.7, 2.7, 2.7, 2.7, 2.7, 2.7]}, "next_atom_beyond_those_A": 3.78, "Voronoi_volume_A3": 13.5}, "nearest_atom_to_that_site_now_A": 2.48, "Sb_to_that_A": 2.48, "over_the_lowest_form_eV": {"r²SCAN": 0.0}}, {"form": "B", "Sb": {"neighbours_A": {"Ru": [2.67, 2.67, 2.7, 2.71, 2.71, 2.73, 2.76, 2.76, 2.81, 2.83, 2.9]}, "next_atom_beyond_those_A": 3.68, "Voronoi_volume_A3": 15.9, "from_the_nearest_Ru_site_A": 0.13, "Bader_charge_e": 0.38}, "emptiest_Ru_site_before_it_was_emptied": {"neighbours_A": {"Ru": [2.64, 2.64, 2.64, 2.64, 2.64, 2.64, 2.7, 2.7, 2.7, 2.7, 2.7, 2.7]}, "next_atom_beyond_those_A": 3.78, "Voronoi_volume_A3": 13.5}, "nearest_atom_to_that_site_now_A": 2.57, "Sb_to_that_A": 2.57, "over_the_lowest_form_eV": {"r²SCAN": 0.11}}, {"form": "C", "Sb": {"neighbours_A": {"Ru": [2.71, 2.71, 2.71, 2.71, 2.71, 2.71, 2.76, 2.76, 2.76, 2.76, 2.78, 2.78]}, "next_atom_beyond_those_A": 3.78, "Voronoi_volume_A3": 14.5, "from_the_nearest_Ru_site_A": 0.0, "Bader_charge_e": 0.44}, "emptiest_Ru_site_before_it_was_emptied": {"neighbours_A": {"Ru": [2.64, 2.64, 2.64, 2.64, 2.64, 2.64, 2.7, 2.7, 2.7, 2.7, 2.7, 2.7]}, "next_atom_beyond_those_A": 3.78, "Voronoi_volume_A3": 13.5}, "nearest_atom_to_that_site_now_A": 2.61, "Sb_to_that_A": 4.68, "over_the_lowest_form_eV": {"r²SCAN": 0.66}}], "lowest_form_over_the_lowest_state_of_Sb_here_eV": {"r²SCAN": 2.16, "PBEsol": 2.36, "RPBE": 2.03}, "main_hops": [{"hop": 1, "between_forms": ["B", "B"], "atoms_that_move_A": [["Sb", 2.44]], "Sb_at_the_top": {"neighbours_A": {"Ru": [2.44, 2.5, 2.5, 2.59, 2.9, 2.9, 2.9, 2.91]}, "next_atom_beyond_those_A": 3.49, "Voronoi_volume_A3": 17.7, "Bader_charge_e": 0.51}, "top_over_its_two_ends_eV": {"r²SCAN": [0.94, 0.94]}, "top_over_the_lowest_form_eV": {"r²SCAN": 1.05}}, {"hop": 2, "between_forms": ["B", "B"], "atoms_that_move_A": [["Ru", 2.79]], "Ru_at_the_top": {"neighbours_A": {"Ru": [2.37, 2.49, 2.49, 2.79, 2.79, 2.8, 2.8], "Sb": [2.62]}, "next_atom_beyond_those_A": 3.44, "Voronoi_volume_A3": 17.0, "Bader_charge_e": 0.0}, "top_over_its_two_ends_eV": {"r²SCAN": [2.44, 2.44]}, "top_over_the_lowest_form_eV": {"r²SCAN": 2.55}}, {"hop": 3, "between_forms": ["B", "C"], "atoms_that_move_A": [["Ru", 2.61]], "Ru_at_the_top": {"neighbours_A": {"Ru": [2.38, 2.44, 2.44, 2.56, 2.78, 2.78, 2.85, 2.85]}, "next_atom_beyond_those_A": 3.39, "Voronoi_volume_A3": 16.8, "Bader_charge_e": 0.08}, "top_over_its_two_ends_eV": {"r²SCAN": [2.47, 1.92]}, "top_over_the_lowest_form_eV": {"r²SCAN": 2.58}}], "lowest_route_in_any_direction": {"hops_in_a_repeat": 5, "repeat_A": 2.7, "highest_hop": 3, "migration_barrier_eV": {"r²SCAN": 2.58, "PBEsol": 2.65, "RPBE": 2.37}}}, {"defect": "Sb as an interstitial, or on a site beside an interstitial Ru atom", "not_calculated": "The learned potential put this defect's forms, and any routes that it found, over 1 eV above another's."}], "at_the_boundary": [{"defect": "Sb on a site", "searched": {"PET-MAD": {"starts": 22, "forms": 6}, "r²SCAN": {"forms": 3}}, "forms": [{"form": "A", "Sb": {"height_A": 0.0, "neighbours_A": {"Ru": [2.61, 2.61, 2.68, 2.68, 2.68, 2.68, 2.68, 2.7, 2.7, 2.74, 2.75]}, "next_atom_beyond_those_A": 3.72, "Voronoi_volume_A3": 14.0, "from_the_nearest_Ru_site_A": 0.06, "Bader_charge_e": 0.41}, "over_the_lowest_form_eV": {"r²SCAN": 0.0}}], "lowest_form_over_the_lowest_state_of_Sb_here_eV": {"r²SCAN": 0.0, "PBEsol": 0.0, "RPBE": 0.0}}, {"defect": "Sb in place of Ru, with one Ru vacancy", "searched": {"PET-MAD": {"starts": 134, "forms": 109, "paths": 340}, "r²SCAN": {"forms": 14, "paths": 13, "further_tops_looked_at": 5}}, "forms": [{"form": "A", "Sb": {"height_A": 1.96, "neighbours_A": {"Ru": [2.68, 2.68, 2.72, 2.76, 2.76, 2.76, 2.77, 2.89, 2.89, 2.94, 2.94]}, "next_atom_beyond_those_A": 3.49, "Voronoi_volume_A3": 16.7, "from_the_nearest_Ru_site_A": 0.33, "Bader_charge_e": 0.36}, "emptiest_Ru_site_before_it_was_emptied": {"height_A": 0.0, "neighbours_A": {"Ru": [2.53, 2.53, 2.61, 2.61, 2.61, 2.61, 2.62, 2.62, 2.62, 2.7, 2.7]}, "next_atom_beyond_those_A": 3.7, "Voronoi_volume_A3": 13.0}, "nearest_atom_to_that_site_now_A": 2.2, "Sb_to_that_A": 2.2, "over_the_lowest_form_eV": {"r²SCAN": 0.0}}, {"form": "B", "Sb": {"height_A": 2.3, "neighbours_A": {"Ru": [2.55, 2.64, 2.65, 2.67, 2.73, 2.74, 2.81, 2.89, 2.92, 2.98, 3.09]}, "next_atom_beyond_those_A": 3.52, "Voronoi_volume_A3": 16.4, "from_the_nearest_Ru_site_A": 0.16, "Bader_charge_e": 0.4}, "emptiest_Ru_site_before_it_was_emptied": {"height_A": 2.28, "neighbours_A": {"Ru": [2.53, 2.61, 2.63, 2.63, 2.68, 2.68, 2.68, 2.68, 2.7, 2.7, 2.89, 2.89]}, "next_atom_beyond_those_A": 3.7, "Voronoi_volume_A3": 13.7}, "nearest_atom_to_that_site_now_A": 2.43, "Sb_to_that_A": 2.54, "over_the_lowest_form_eV": {"r²SCAN": 0.56}}, {"form": "C", "Sb": {"height_A": 2.26, "neighbours_A": {"Ru": [2.56, 2.66, 2.67, 2.7, 2.75, 2.77, 2.77, 2.78, 2.78, 2.79, 2.97, 2.98]}, "next_atom_beyond_those_A": 3.7, "Voronoi_volume_A3": 14.8, "from_the_nearest_Ru_site_A": 0.03, "Bader_charge_e": 0.4}, "emptiest_Ru_site_before_it_was_emptied": {"height_A": 0.0, "neighbours_A": {"Ru": [2.53, 2.53, 2.61, 2.61, 2.61, 2.61, 2.62, 2.62, 2.62, 2.7, 2.7]}, "next_atom_beyond_those_A": 3.7, "Voronoi_volume_A3": 13.0}, "nearest_atom_to_that_site_now_A": 2.38, "Sb_to_that_A": 3.68, "over_the_lowest_form_eV": {"r²SCAN": 0.68}}, {"form": "D", "Sb": {"height_A": 0.04, "neighbours_A": {"Ru": [2.64, 2.66, 2.67, 2.76, 2.77, 2.78, 2.81, 2.82, 2.82, 2.95, 2.96, 2.97]}, "next_atom_beyond_those_A": 3.7, "Voronoi_volume_A3": 15.8, "from_the_nearest_Ru_site_A": 0.05, "Bader_charge_e": 0.36}, "emptiest_Ru_site_before_it_was_emptied": {"height_A": 2.28, "neighbours_A": {"Ru": [2.53, 2.61, 2.63, 2.63, 2.68, 2.68, 2.68, 2.68, 2.7, 2.7, 2.89, 2.89]}, "next_atom_beyond_those_A": 3.7, "Voronoi_volume_A3": 13.7}, "nearest_atom_to_that_site_now_A": 2.46, "Sb_to_that_A": 2.85, "over_the_lowest_form_eV": {"r²SCAN": 0.94}}, {"form": "E", "Sb": {"height_A": 2.21, "neighbours_A": {"Ru": [2.56, 2.64, 2.69, 2.72, 2.75, 2.79, 2.8, 2.8, 2.81, 2.83, 2.91]}, "next_atom_beyond_those_A": 3.62, "Voronoi_volume_A3": 15.9, "from_the_nearest_Ru_site_A": 0.1, "Bader_charge_e": 0.38}, "emptiest_Ru_site_before_it_was_emptied": {"height_A": 0.0, "neighbours_A": {"Ru": [2.62, 2.62, 2.62, 2.7, 2.7, 2.72, 2.72, 2.72, 2.72, 2.89, 2.89, 2.89, 2.89]}, "next_atom_beyond_those_A": 3.77, "Voronoi_volume_A3": 14.1}, "nearest_atom_to_that_site_now_A": 2.56, "Sb_to_that_A": 2.79, "over_the_lowest_form_eV": {"r²SCAN": 1.14}}], "lowest_form_over_the_lowest_state_of_Sb_here_eV": {"r²SCAN": 1.35, "PBEsol": 1.49, "RPBE": 1.27}, "main_hops": [{"hop": 1, "between_forms": ["B", "B"], "atoms_that_move_A": [["Sb", 2.38]], "Sb_at_the_top": {"height_A": 2.05, "neighbours_A": {"Ru": [2.52, 2.58, 2.6, 2.67, 2.69, 2.69, 2.79, 2.8]}, "next_atom_beyond_those_A": 3.56, "Voronoi_volume_A3": 17.6, "Bader_charge_e": 0.4}, "top_over_its_two_ends_eV": {"r²SCAN": [0.33, 0.33]}, "top_over_the_lowest_form_eV": {"r²SCAN": 0.89}}, {"hop": 2, "between_forms": ["D", "E"], "atoms_that_move_A": [["Sb", 2.75]], "Sb_at_the_top": {"height_A": 1.33, "neighbours_A": {"Ru": [2.44, 2.46, 2.46, 2.69, 2.87, 2.88, 2.88, 3.02]}, "next_atom_beyond_those_A": 3.44, "Voronoi_volume_A3": 18.1, "Bader_charge_e": 0.5}, "top_over_its_two_ends_eV": {"r²SCAN": [1.19, 0.99]}, "top_over_the_lowest_form_eV": {"r²SCAN": 2.13}}, {"hop": 3, "between_forms": ["C", "B"], "atoms_that_move_A": [["Ru", 2.29]], "Ru_at_the_top": {"height_A": 1.02, "neighbours_A": {"Ru": [2.47, 2.49, 2.61, 2.62, 2.73, 2.83, 2.97, 3.0], "Sb": [3.05]}, "next_atom_beyond_those_A": 3.23, "Voronoi_volume_A3": 17.1, "Bader_charge_e": 0.05, "moment_muB": 0.79}, "top_over_its_two_ends_eV": {"r²SCAN": [1.47, 1.59]}, "top_over_the_lowest_form_eV": {"r²SCAN": 2.15}}, {"hop": 4, "between_forms": ["one that isn't listed", "one that isn't listed"], "atoms_that_move_A": [["Ru", 2.41]], "Ru_at_the_top": {"height_A": 0.01, "neighbours_A": {"Ru": [2.37, 2.46, 2.47, 2.51]}, "next_atom_beyond_those_A": 2.87, "Voronoi_volume_A3": 17.3, "Bader_charge_e": 0.08}, "top_over_the_lowest_form_eV": {"r²SCAN": 2.77}}, {"hop": 5, "between_forms": ["one that isn't listed", "one that isn't listed"], "atoms_that_move_A": [["Ru", 2.61]], "Ru_at_the_top": {"height_A": 0.78, "neighbours_A": {"Ru": [2.34, 2.49, 2.5, 2.76, 2.83, 2.89, 2.91], "Sb": [2.58]}, "next_atom_beyond_those_A": 3.43, "Voronoi_volume_A3": 16.9, "Bader_charge_e": -0.02}, "top_over_the_lowest_form_eV": {"r²SCAN": 2.78}}, {"hop": 6, "between_forms": ["A", "E"], "atoms_that_move_A": [["Ru", 2.65]], "Ru_at_the_top": {"height_A": 0.14, "neighbours_A": {"Ru": [2.37, 2.41, 2.57, 2.76, 2.88, 2.94], "Sb": [2.56]}, "next_atom_beyond_those_A": 3.11, "Voronoi_volume_A3": 17.5, "Bader_charge_e": -0.01}, "top_over_its_two_ends_eV": {"r²SCAN": [2.82, 1.68]}, "top_over_the_lowest_form_eV": {"r²SCAN": 2.82}}], "lowest_route_along_[1-210]": {"hops_in_a_repeat": 5, "repeat_A": {"[1-210]": 2.7, "[10-1-2]": 0.0}, "highest_hop": 3, "migration_barrier_eV": {"r²SCAN": 2.15, "PBEsol": 2.22, "RPBE": 1.98}}, "lowest_route_along_[10-1-2]": {"hops_in_a_repeat": 11, "repeat_A": {"[1-210]": 1.35, "[10-1-2]": 4.86}, "highest_hop": 6, "migration_barrier_eV": {"r²SCAN": 2.82, "PBEsol": 2.96, "RPBE": 2.61}}}, {"defect": "Sb as an interstitial, or on a site beside an interstitial Ru atom", "not_calculated": "The learned potential put this defect's forms, and any routes that it found, over 1 eV above another's."}], "result": {"in the perfect crystal": {"carried_in_r²SCAN_by": "Sb in place of Ru, with one Ru vacancy", "activation_energy_eV": {"r²SCAN": 4.74, "PBEsol": 5.01, "RPBE": 4.4}}, "along [1-210]": {"carried_in_r²SCAN_by": "Sb in place of Ru, with one Ru vacancy", "activation_energy_eV": {"r²SCAN": 3.5, "PBEsol": 3.72, "RPBE": 3.25}}, "along [10-1-2]": {"carried_in_r²SCAN_by": "Sb in place of Ru, with one Ru vacancy", "activation_energy_eV": {"r²SCAN": 4.17, "PBEsol": 4.45, "RPBE": 3.88}}, "segregation_energy_eV_negative_if_bound": {"r²SCAN": -0.31, "PBEsol": -0.33, "RPBE": -0.29}, "easiest_top_over_the_lowest_state_in_the_perfect_crystal_eV": {"r²SCAN": 3.19, "PBEsol": 3.39, "RPBE": 2.96}, "easiest_direction_less_the_perfect_crystal_eV": {"r²SCAN": -1.24, "PBEsol": -1.29, "RPBE": -1.15}, "agreement": "The methods agree on the sign. In r²SCAN, PBEsol and RPBE the activation energy is lower along the boundary. They span 0.14 eV, or 11% of the largest.", "with_the_segregation_energy_counted": {"about": "That difference plus the segregation energy is the change in the activation energy of the flux of Sb, while it's dilute and in equilibrium with the perfect crystal. A strongly bound one soon fills its sites, and then gains less.", "easiest_direction_less_the_perfect_crystal_eV": {"r²SCAN": -1.55, "PBEsol": -1.62, "RPBE": -1.44}, "agreement": "The methods agree on the sign. In r²SCAN, PBEsol and RPBE that flux has a lower activation energy along the boundary. They span 0.18 eV, or 11% of the largest."}, "log10_rates": {"about": "The common logarithm of (kT/h) exp(−E/kT), per second, with that activation energy as E. The prefactor is assumed, and entropies and correlation are left out, so it may be off by a few powers of ten.", "at_100_C": {"easiest direction": {"r²SCAN": -34.4, "PBEsol": -37.4, "RPBE": -31.0, "spread": 6.4}, "perfect crystal": {"r²SCAN": -51.1, "PBEsol": -54.8, "RPBE": -46.5, "spread": 8.3}}, "at_400_C": {"easiest direction": {"r²SCAN": -13.1, "PBEsol": -14.7, "RPBE": -11.2, "spread": 3.5}, "perfect crystal": {"r²SCAN": -22.3, "PBEsol": -24.4, "RPBE": -19.8, "spread": 4.6}}}}, "structures": {"of": "Sb in place of Ru, with one Ru vacancy, at the boundary, relaxed in r²SCAN", "cell_A": [[6.7603, -4.8633, 0.0], [6.7603, 4.8633, 0.0], [0.0, 0.0, 28.8611]], "boundary_at_z_A": 14.43, "symbols": "Ru Ru Ru Ru Ru Ru Ru Ru Ru Ru Ru Ru Ru Ru Ru Ru Ru Ru Ru Ru Ru Ru Ru Ru Ru Ru Ru Ru Ru Ru Ru Ru Ru Ru Ru Ru Ru Ru Ru Ru Ru Ru Ru Ru Ru Ru Ru Ru Ru Ru Ru Ru Ru Ru Ru Ru Ru Ru Ru Ru Ru Ru Ru Ru Ru Ru Ru Ru Ru Ru Ru Ru Ru Ru Ru Ru Ru Ru Ru Ru Ru Ru Ru Ru Ru Ru Ru Ru Ru Ru Ru Ru Ru Ru Ru Ru Ru Ru Ru Ru Ru Ru Ru Ru Ru Ru Ru Ru Ru Ru Ru Ru Ru Ru Ru Ru Ru Ru Ru Ru Ru Ru Ru Ru Ru Ru Ru Ru Ru Ru Ru Ru Ru Ru Ru Ru Ru Ru Sb", "lowest_form_A": [[2.03, 2.2, 0.0], [0.68, 4.43, 0.0], [0.68, 0.77, 1.88], [0.68, 0.77, 26.98], [4.73, 2.2, 0.0], [3.38, 4.43, 0.0], [3.38, 0.77, 1.88], [3.38, 0.77, 26.98], [7.44, 2.2, 0.0], [6.08, 4.43, 0.0], [6.08, 0.77, 1.88], [6.08, 0.77, 26.98], [10.14, 2.2, 0.0], [8.79, 4.43, 0.0], [8.79, 0.77, 1.88], [8.79, 0.77, 26.98], [12.84, 2.2, 0.0], [11.49, 4.43, 0.0], [11.49, 0.77, 1.88], [11.49, 0.77, 26.98], [0.68, 3.34, 2.28], [2.03, 1.85, 3.98], [-0.68, 4.47, 4.3], [0.67, 2.98, 6.03], [2.03, 0.74, 6.36], [-0.68, 4.11, 8.07], [0.67, 1.87, 8.42], [2.03, 0.36, 10.1], [-0.68, 3.01, 10.45], [0.67, 4.16, 12.55], [-0.68, 2.68, 14.55], [0.67, 4.08, 16.31], [0.67, 1.5, 16.62], [-0.67, 2.99, 18.39], [2.02, 0.38, 18.73], [0.67, 1.86, 20.44], [-0.68, 4.11, 20.79], [2.03, 0.74, 22.5], [0.68, 2.99, 22.84], [-0.68, 4.47, 24.56], [2.03, 1.85, 24.88], [0.68, 3.34, 26.58], [3.38, 3.35, 2.28], [4.73, 1.85, 3.98], [2.03, 4.47, 4.3], [3.38, 2.98, 6.02], [4.73, 0.74, 6.37], [2.03, 4.11, 8.07], [3.38, 1.88, 8.41], [4.72, 0.39, 10.14], [2.02, 3.01, 10.45], [3.42, 1.5, 12.18], [3.37, 4.08, 12.54], [2.02, 2.68, 14.55], [3.36, 0.4, 14.44], [3.38, 4.1, 16.33], [3.36, 1.5, 16.7], [2.02, 2.99, 18.39], [4.73, 0.38, 18.73], [3.38, 1.87, 20.44], [2.03, 4.11, 20.79], [4.73, 0.74, 22.49], [3.38, 2.98, 22.84], [2.03, 4.47, 24.56], [4.73, 1.86, 24.88], [3.38, 3.34, 26.58], [6.08, 3.34, 2.28], [7.44, 1.86, 3.98], [4.73, 4.47, 4.3], [6.08, 2.99, 6.02], [7.43, 0.74, 6.38], [4.74, 4.12, 8.1], [6.08, 1.86, 8.42], [7.43, 0.36, 10.14], [4.75, 3.0, 10.49], [6.07, 1.48, 12.16], [6.05, 4.01, 12.58], [4.72, 2.66, 14.45], [6.05, 0.42, 14.44], [6.09, 4.1, 16.31], [6.08, 1.52, 16.71], [4.74, 3.01, 18.38], [7.43, 0.38, 18.73], [6.08, 1.87, 20.45], [4.73, 4.11, 20.78], [7.43, 0.74, 22.49], [6.08, 2.98, 22.84], [4.73, 4.47, 24.56], [7.44, 1.86, 24.88], [6.08, 3.34, 26.58], [8.79, 3.34, 2.28], [10.14, 1.86, 3.98], [7.44, 4.47, 4.3], [8.79, 2.99, 6.02], [10.14, 0.74, 6.37], [7.43, 4.1, 8.07], [8.78, 1.86, 8.42], [10.15, 0.39, 10.14], [7.43, 3.0, 10.47], [8.8, 1.48, 12.16], [8.81, 4.01, 12.58], [7.43, 2.66, 14.43], [8.81, 0.42, 14.44], [8.77, 4.1, 16.31], [8.78, 1.52, 16.71], [7.43, 2.99, 18.41], [10.13, 0.38, 18.73], [8.78, 1.87, 20.45], [7.43, 4.11, 20.8], [10.14, 0.74, 22.49], [8.79, 2.98, 22.84], [7.44, 4.47, 24.56], [10.14, 1.86, 24.88], [8.79, 3.34, 26.58], [11.49, 3.35, 2.28], [12.84, 1.85, 3.98], [10.14, 4.47, 4.3], [11.49, 2.98, 6.02], [12.84, 0.74, 6.36], [10.13, 4.12, 8.1], [11.49, 1.88, 8.41], [12.84, 0.36, 10.1], [10.12, 3.0, 10.49], [11.45, 1.5, 12.18], [11.5, 4.08, 12.54], [10.14, 2.66, 14.45], [11.5, 0.4, 14.44], [11.48, 4.1, 16.33], [11.5, 1.5, 16.71], [10.12, 3.01, 18.38], [12.85, 0.38, 18.73], [11.49, 1.87, 20.44], [10.14, 4.11, 20.78], [12.84, 0.74, 22.5], [11.49, 2.99, 22.84], [10.14, 4.47, 24.56], [12.84, 1.86, 24.88], [11.49, 3.34, 26.58], [0.67, 1.44, 12.47]], "top_of_the_easiest_route_A": [[2.03, 2.2, 0.0], [0.68, 4.43, 0.0], [0.68, 0.77, 1.88], [0.68, 0.77, 26.98], [4.73, 2.2, 0.0], [3.38, 4.43, 0.0], [3.38, 0.77, 1.88], [3.38, 0.77, 26.98], [7.44, 2.2, 0.0], [6.08, 4.43, 0.0], [6.08, 0.77, 1.88], [6.08, 0.77, 26.98], [10.14, 2.2, 0.0], [8.79, 4.43, 0.0], [8.79, 0.77, 1.88], [8.79, 0.77, 26.98], [12.84, 2.2, 0.0], [11.49, 4.43, 0.0], [11.49, 0.77, 1.88], [11.49, 0.77, 26.98], [0.67, 3.34, 2.28], [2.02, 1.84, 3.97], [-0.68, 4.46, 4.3], [0.67, 2.96, 6.02], [2.02, 0.73, 6.36], [-0.7, 4.1, 8.07], [0.67, 1.85, 8.41], [2.04, 0.31, 10.08], [-0.72, 2.98, 10.43], [0.67, 4.12, 12.57], [-0.68, 2.72, 14.57], [0.76, 0.43, 14.43], [0.66, 4.17, 16.36], [0.69, 1.55, 16.71], [-0.69, 3.05, 18.39], [2.04, 0.41, 18.74], [0.68, 1.9, 20.45], [-0.67, 4.14, 20.79], [2.03, 0.76, 22.5], [0.68, 3.0, 22.85], [-0.67, 4.48, 24.57], [2.03, 1.87, 24.89], [0.68, 3.35, 26.58], [3.38, 3.34, 2.28], [4.73, 1.84, 3.97], [2.02, 4.46, 4.3], [3.38, 2.96, 6.01], [4.73, 0.73, 6.35], [2.02, 4.09, 8.04], [3.37, 1.84, 8.41], [4.71, 0.35, 10.12], [2.07, 3.02, 10.38], [3.52, 1.01, 13.41], [3.36, 3.86, 12.6], [2.04, 2.79, 14.62], [3.39, 4.15, 16.35], [3.38, 1.52, 16.59], [2.04, 3.01, 18.4], [4.73, 0.41, 18.74], [3.38, 1.89, 20.44], [2.03, 4.14, 20.8], [4.74, 0.76, 22.5], [3.38, 3.0, 22.84], [2.03, 4.48, 24.57], [4.73, 1.87, 24.89], [3.38, 3.35, 26.58], [6.08, 3.34, 2.28], [7.44, 1.84, 3.98], [4.73, 4.46, 4.3], [6.08, 2.97, 6.01], [7.42, 0.72, 6.37], [4.73, 4.09, 8.08], [6.08, 1.84, 8.41], [7.42, 0.35, 10.15], [4.7, 2.95, 10.48], [6.02, 1.45, 12.15], [6.05, 3.98, 12.57], [4.75, 2.8, 14.6], [5.99, 0.44, 14.42], [6.12, 4.18, 16.36], [6.08, 1.55, 16.71], [4.73, 3.01, 18.39], [7.44, 0.42, 18.74], [6.09, 1.9, 20.45], [4.74, 4.14, 20.79], [7.44, 0.76, 22.5], [6.09, 3.0, 22.85], [4.73, 4.48, 24.57], [7.44, 1.87, 24.89], [6.08, 3.35, 26.58], [8.79, 3.34, 2.28], [10.14, 1.84, 3.98], [7.43, 4.46, 4.3], [8.78, 2.97, 6.01], [10.14, 0.72, 6.36], [7.44, 4.08, 8.09], [8.78, 1.83, 8.42], [10.15, 0.34, 10.15], [7.44, 2.95, 10.48], [8.8, 1.42, 12.14], [8.78, 3.91, 12.55], [7.43, 2.68, 14.44], [8.79, 0.46, 14.44], [8.79, 4.13, 16.34], [8.79, 1.55, 16.73], [7.46, 3.05, 18.39], [10.14, 0.41, 18.75], [8.79, 1.9, 20.46], [7.44, 4.14, 20.79], [10.14, 0.76, 22.5], [8.79, 3.0, 22.85], [7.44, 4.48, 24.57], [10.14, 1.87, 24.88], [8.79, 3.35, 26.58], [11.49, 3.34, 2.28], [12.84, 1.84, 3.97], [10.14, 4.46, 4.3], [11.49, 2.97, 6.01], [12.84, 0.73, 6.36], [10.13, 4.08, 8.06], [11.49, 1.84, 8.41], [12.82, 0.3, 10.09], [10.13, 2.97, 10.46], [11.43, 1.41, 12.14], [11.55, 3.92, 12.54], [10.15, 2.71, 14.44], [11.51, 0.45, 14.43], [11.48, 4.12, 16.33], [11.5, 1.54, 16.72], [10.14, 3.03, 18.42], [12.84, 0.42, 18.74], [11.49, 1.9, 20.46], [10.14, 4.14, 20.8], [12.85, 0.76, 22.5], [11.5, 3.0, 22.85], [10.14, 4.49, 24.57], [12.84, 1.86, 24.89], [11.49, 3.35, 26.58], [0.79, 1.51, 12.13]]}, "run_times": ["search for forms and paths on the learned potential PET-MAD, 15 runs (95 to 140 atoms): 2 to 2,599 s each on 8 vCPUs (AMD EPYC, Intel Xeon).", "search for forms and paths on the learned potential PET-MAD, 2 runs (139 to 141 atoms): 951 to 6,434 s each on 16 vCPUs (AMD EPYC).", "force constants on the learned potential PET-MAD, from which DFT's optimiser starts, 11 runs (139 to 140 atoms): 38 to 212 s each on 8 vCPUs (AMD EPYC, Intel Xeon).", "r²SCAN relaxations of forms, paths and saddles in the DFT code, 11 runs (139 to 140 atoms): 13 to 182 s each on one H100.", "r²SCAN single point, with a search for lower electronic states, in the DFT code, 12 runs (139 to 140 atoms): 46 to 58 s each on one H100.", "PBEsol stresses of the perfect crystal, for its lattice, in the DFT code (2 atoms): 13 s on 16 vCPUs (AMD EPYC).", "PBEsol single point, with a search for lower electronic states, in the DFT code, 4 runs (139 to 140 atoms): 22 to 30 s each on one H100.", "RPBE stresses of the perfect crystal, for its lattice, in the DFT code (2 atoms): 13 s on 16 vCPUs (AMD EPYC).", "RPBE single point, with a search for lower electronic states, in the DFT code, 5 runs (139 to 140 atoms): 23 to 40 s each on one H100.", "PBEsol single point, with a search for lower electronic states, in the DFT code, 2 runs (139 to 140 atoms): 348 to 546 s each on 16 vCPUs (AMD EPYC, Intel Xeon 6975P-C).", "r²SCAN single point, with a search for lower electronic states, in the DFT code (140 atoms): 725 s on 16 vCPUs (AMD EPYC).", "RPBE single point, with a search for lower electronic states, in the DFT code (140 atoms): 343 s on 16 vCPUs (AMD EPYC).", "r²SCAN relaxations of forms, paths and saddles in the DFT code, 8 runs (95 to 96 atoms): 162 to 848 s each on 8 vCPUs (AMD EPYC 9755).", "r²SCAN single point, with a search for lower electronic states, in the DFT code, 8 runs (95 to 96 atoms): 676 to 1,462 s each on 8 vCPUs (AMD EPYC, AMD EPYC 9755).", "PBEsol single point, with a search for lower electronic states, in the DFT code, 5 runs (95 to 96 atoms): 238 to 662 s each on 8 vCPUs (AMD EPYC, AMD EPYC 9755).", "RPBE single point, with a search for lower electronic states, in the DFT code, 5 runs (95 to 96 atoms): 251 to 647 s each on 8 vCPUs (AMD EPYC, AMD EPYC 9755)."]}